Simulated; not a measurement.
{"formula": "Sr3ScIrO6", "space_group": "R-3c", "property": "Bader charges", "method": {"name": "r²SCAN, with Bader's analysis of the density", "program": "our DFT code", "known_error": "In our tests on over 100 crystals, our DFT code's and VASP's mean charges of an element differed by 0.01 e in the median, and by about 0.3 e at most, in perchlorates, where our DFT code's match a calculation with all the electrons."}, "notes": ["A Bader charge is not an oxidation state: in a salt it's usually smaller, and in an alloy it also counts how the atoms share the space.", "Our own script averages the atoms' charges, and gives any maximum of the density on a bond between two like atoms of a non-metal or metalloid to those atoms.", "The values leave out spin–orbit coupling.", "The remaining notes are on the crystal's structure and ground state.", "In our tests on compounds of Rh, Ir, Pd, Pt or Au with oxygen or a halogen, the gap in r²SCAN was typically 30 to 50% narrower than HSE06's, which may itself be too wide.", "With spin–orbit coupling a gap in r²SCAN is usually too narrow, so it needn't be nearer the real one than the gap without."], "values": {"mean_charges_e": {"Sr": 1.58, "Sc": 1.99, "Ir": 1.25, "O": -1.33}, "mean_basin_volumes_Å3": {"Sr": 16.0, "Sc": 9.0, "Ir": 12.8, "O": 13.4}}, "structure": {"cell": {"a": 9.674, "c": 11.141}, "sites": [["Sr", "18e", 0.3692, 0, 0.25], ["Sc", "6a", 0, 0, 0.25], ["Ir", "6b", 0, 0, 0], ["O", "36f", 0.0198, 0.1731, 0.3799]], "relaxed_in": "r²SCAN", "starting_structure": "a guess, made by putting other elements into another crystal's structure, and relaxing or resizing it with learned potentials"}, "ground_state": {"method": "r²SCAN", "program": "our DFT code", "energy_above_hull_meV_per_atom": 0, "magnetic_order": "none"}, "run_times": {"this_property": ["Our DFT code, r²SCAN single point with Bader charges (22 atoms, 128 k-points): 27 s on 4 vCPUs (AMD EPYC)."]}}